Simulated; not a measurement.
{"property": "how strain changes a point defect's energies", "host": "α-Al2O3", "formula": "Al2O3", "defect": "Si on a site of Al paired with Zn on a site of Al", "symbol": "Si_Al–Zn_Al", "method": "Plane-wave PAW DFT, in a supercell of 190 sites with one k-point away from Γ, Gaussian smearing of 0.01 eV and no symmetry, at 0 K and without vibrations, dispersion or spin–orbit coupling. Each charge starts from its own lowest site, structure and spin, which a search of many sites, rebonded shapes and random moves had found in r²SCAN and HSE06, without strain and with an older build. HSE06 relaxed the atoms to 0.005 eV/Å without strain, and to 0.01 at each strain of the series. DD-r²SCAN and r²SCAN each moved the atoms again, without strain. Each method has its own lattice and elastic constants, and its cutoff's middle is 510 eV in HSE06, 570 eV in DD-r²SCAN and 570 eV in r²SCAN. DD-r²SCAN is a dielectric-dependent global hybrid on r²SCAN, whose 32.2% of exact exchange is the inverse of r²SCAN's optical permittivity. G₀W₀ gives only the slope of the host's gap, on r²SCAN's orbitals and lattice and among 4×4×4 k-points. Each relaxed cell was searched for lower electronic states, with an open shell's net spin held. A strained one starts from the unstrained structure and magnetic order, so another form may come lower under strain. Dipoles come from the stress less the perfect supercell's, averaged over the defect's own symmetry. Charged formation energies have Kumagai and Oba's correction, with r²SCAN's static permittivity and its slope in the strain. Their dipoles take the band edge's own slope, in place of the program's estimated offset.", "known_error": "Against measurements, and as a share of their mean size, HSE06 missed the volumes of 12 dopants in Si, Ge, GaAs and diamond by 20% on average, the pressure shifts of 16 levels in Si, Ge, GaAs and InP by 19%, and the traceless dipoles of 6 defects in Si and diamond by 26%, with every clear sign right. Most of those levels' shifts are largely the band's own. No other host was checked, and so no oxide or nitride.", "definitions": "Strain and stress are positive in tension. The conventional cell's a lies along x and its b in the plane of x and y, and tensors are listed as xx, yy, zz, yz, xz and xy. The elastic dipole is minus the formation energy's slope in the strain, with the atoms' chemical potentials fixed. The relaxation volume is that energy's slope in the pressure, where 1 Å³ is 6.24 meV/GPa. It's the crystal's change of volume at a fixed number of sites. An atom's listed neighbours are only its nearest, and may leave out bonds that are over about a tenth longer. A charged defect's values depend on where its electrons go, and have the Fermi level tied to the valence band's top unless they name the conduction band. Where a strain splits either edge, dipoles and slopes take its mean, while the series takes the highest valence state and the lowest conduction one. Under biaxial strain the crystal is a film on the named plane with a free face, and under uniaxial stress a bar along the named direction with free sides, both by linear elasticity. Slopes are for the printed orientation under each equivalent plane or direction. The series takes at each sign the one that lowers the energy most, as if the defect could turn. Each charge is oriented and turned by itself, so the difference of two charges' printed slopes needn't be a level's. The values hold only for the printed form and its copies under the host's symmetry. Any form on an unlike site or along an unlike bond wasn't strained, though it can lie close in energy and have slopes of the other sign.", "notes": ["At the charge -2: In the search this pair lay above its separated parts at every Fermi level, so it isn't bound, and would last only while they can't move.", "By the search it can also take the charge -4 and +2, at which it wasn't strained.", "All the methods share a supercell and k-point that needn't have the host's symmetry. Where an unpaired electron has nearly equal orbitals to choose from, that can pick one or turn the dipole."], "host_crystal": {"space_group": "R-3c", "a_b_c_Å": {"HSE06": [4.753, 4.753, 12.98], "DD-r²SCAN": [4.719, 4.719, 12.89], "r²SCAN": [4.759, 4.759, 12.996]}, "volume_per_atom_Å3": {"HSE06": 8.46, "DD-r²SCAN": 8.29, "r²SCAN": 8.5}, "bulk_modulus_GPa": {"HSE06": 258, "DD-r²SCAN": 277, "r²SCAN": 255}, "elastic_constants_in_HSE06_GPa": {"C11": 500, "C12": 166, "C13": 121, "C14": 21, "C24": -21, "C33": 503, "C44": 150, "C56": 21, "C66": 167}, "band_gap_eV": {"HSE06": 8.17, "DD-r²SCAN": 10.51, "r²SCAN": 7.15}, "gap_under_pressure_meV_per_GPa": {"HSE06": 51.3, "DD-r²SCAN": 50.2, "r²SCAN": 49.6, "G₀W₀": 56.8}, "dipole_to_add_per_unit_charge_for_the_conduction_band_in_HSE06_eV": [17.6, 17.6, 5.3, 0.0, 0.0, 0.0]}, "states": [{"charge": 1, "net_spin_μB": 1, "structure_in_HSE06": {"point_group_within_0.04_Å": "1", "in_words": "One Si has 6 O at 1.72 to 1.88 Å, and lies on a site of Al, which in the perfect crystal has 6 neighbours at a mean 1.91 Å. One Zn has 5 O at 1.92 to 2.06 Å and 1 O at 2.24 Å, and lies on a site of Al, which in the perfect crystal has 6 neighbours at a mean 1.91 Å. The largest moments, in μB, are 0.19 on O, 0.19 on O, 0.16 on Zn and 0.16 on O.", "nearest_atoms_Å": ["Si -0.01 -1.39 -1.16", "Zn 0.01 1.39 1.16", "O -0.74 -0.04 -0.38", "O -0.85 -2.69 -0.31", "O 1.54 -1.47 -0.31", "O 0.70 -2.60 -2.37", "O -1.42 -1.40 -2.40", "O 0.70 -0.17 -2.39", "O -1.74 1.24 1.91", "O 0.96 -0.09 1.93", "O 0.78 2.98 1.95", "O -0.73 2.64 -0.29", "O 1.47 1.34 -0.30"]}, "Bader_charges_and_volumes_in_HSE06": "Si +3.31 e and 2.6 Å³; Zn +1.48 e and 7.6 Å³; the perfect host's Al +2.59 e and 3.1 Å³; the perfect host's O -1.72 e and 12.0 Å³", "elastic_dipole_eV": {"HSE06": [-1.7, 1.4, 7.9, 1.9, 1.0, 1.5], "DD-r²SCAN": [-2.4, 0.9, 7.4, 2.1, 1.2, 1.6], "r²SCAN": [-1.7, 1.3, 8.1, 1.7, 0.8, 1.3]}, "relaxation_volume_Å3": {"HSE06": 1.7, "DD-r²SCAN": 1.3, "r²SCAN": 1.7}, "relaxation_volume_with_the_Fermi_level_at_the_conduction_band_Å3": {"HSE06": 9.9, "DD-r²SCAN": 9.3, "r²SCAN": 9.7}, "slopes_of_the_formation_energy": {"meV_per_%_of_biaxial_strain": {"(0 0 1)": {"HSE06": 42, "DD-r²SCAN": 50, "r²SCAN": 42}}, "meV_per_%_of_strain_under_uniaxial_stress": {"[1 0 0]": {"HSE06": 38, "DD-r²SCAN": 43, "r²SCAN": 37}, "[0 1 0]": {"HSE06": 18, "DD-r²SCAN": 22, "r²SCAN": 17}, "[1 1 0]": {"HSE06": -12, "DD-r²SCAN": -11, "r²SCAN": -10}}}}, {"charge": 0, "net_spin_μB": 0, "structure_in_HSE06": {"point_group_within_0.1_Å": "3", "in_words": "One Zn has 3 O at 1.91 Å and 3 O at 2.24 Å, and lies 0.27 Å from a site of Al, which in the perfect crystal has 6 neighbours at a mean 1.91 Å. One Si has 6 O at 1.81 Å, and lies on a site of Al, which in the perfect crystal has 6 neighbours at a mean 1.91 Å.", "nearest_atoms_Å": ["Si 0.00 0.00 -1.40", "Zn 0.00 0.00 1.40", "O -1.45 -0.02 -0.31", "O -0.70 -1.39 -2.33", "O -0.86 1.30 -2.33", "O 0.71 1.27 -0.31", "O 0.74 -1.25 -0.31", "O 1.55 0.09 -2.33", "O -1.01 -1.50 2.00", "O 1.81 -0.12 2.00", "O -0.80 1.63 2.00"]}, "Bader_charges_and_volumes_in_HSE06": "Zn +1.38 e and 8.1 Å³; Si +3.31 e and 2.6 Å³", "elastic_dipole_eV": {"HSE06": [3.3, 3.3, 2.9, 0.0, 0.0, 0.0], "DD-r²SCAN": [3.3, 3.3, 2.7, 0.0, 0.0, 0.0], "r²SCAN": [3.1, 3.1, 2.6, 0.0, 0.0, 0.0]}, "relaxation_volume_Å3": {"HSE06": 1.9, "DD-r²SCAN": 1.8, "r²SCAN": 1.9}, "slopes_of_the_formation_energy": {"meV_per_%_of_biaxial_strain": {"(0 0 1)": {"HSE06": -52, "DD-r²SCAN": -52, "r²SCAN": -51}}, "meV_per_%_of_strain_under_uniaxial_stress": {"[1 0 0], [0 1 0], [1 1 0]": {"HSE06": -18, "DD-r²SCAN": -18, "r²SCAN": -18}}}}, {"charge": -2, "net_spin_μB": 0, "structure_in_HSE06": {"point_group_within_0.1_Å": "1", "in_words": "One Si lies between the sites, with 3 O at 1.68 to 1.72 Å and 1 Al at 2.35 Å. One Zn has 6 O at 1.92 to 2.22 Å, and lies on a site of Al, which in the perfect crystal has 6 neighbours at a mean 1.91 Å. A site of Al, which in the perfect crystal has 6 neighbours at a mean 1.91 Å, is empty, with 3 O at 1.78 to 1.87 Å and 3 O at 2.10 to 2.13 Å from its middle. The host's other largest moves are O by 0.33 Å.", "nearest_atoms_Å": ["Zn 1.60 0.95 0.61", "Si -0.79 -0.48 0.36", "O 0.77 -0.70 -0.20", "O -1.57 0.97 -0.13", "O -1.71 -1.85 -0.10", "O 3.36 1.02 -0.17", "O 0.54 2.38 -0.17", "O -2.35 -0.48 -2.41", "O -0.04 0.86 -2.40", "O -0.04 -1.82 -2.43", "O 2.29 -0.42 2.10", "O 2.39 2.23 2.13", "O 0.11 1.16 2.24", "Al -0.78 -0.43 2.72"]}, "Bader_charges_and_volumes_in_HSE06": "Si +1.79 e and 7.4 Å³; Zn +1.37 e and 8.0 Å³", "elastic_dipole_eV": {"HSE06": [31.7, 33.8, 9.1, 1.0, -0.4, -1.4], "DD-r²SCAN": [33.1, 35.3, 9.3, 1.1, -0.4, -1.4], "r²SCAN": [31.1, 33.3, 8.3, 1.1, -0.4, -1.4]}, "relaxation_volume_Å3": {"HSE06": 15.1, "DD-r²SCAN": 14.7, "r²SCAN": 14.9}, "relaxation_volume_with_the_Fermi_level_at_the_conduction_band_Å3": {"HSE06": -1.3, "DD-r²SCAN": -1.4, "r²SCAN": -1.0}, "slopes_of_the_formation_energy": {"meV_per_%_of_biaxial_strain": {"(0 0 1)": {"HSE06": -612, "DD-r²SCAN": -639, "r²SCAN": -605}}, "meV_per_%_of_strain_under_uniaxial_stress": {"[1 0 0]": {"HSE06": -199, "DD-r²SCAN": -209, "r²SCAN": -197}, "[0 1 0]": {"HSE06": -237, "DD-r²SCAN": -249, "r²SCAN": -237}, "[1 1 0]": {"HSE06": -207, "DD-r²SCAN": -218, "r²SCAN": -206}}}}], "levels": [{"transition": "(+1/0)", "notes": ["These charges' lowest forms are different centres, on unlike sites, along unlike axes or with their parts exchanged. So this level and its shifts hold only if the defect can move from one to the other."], "above_the_valence_band_eV": {"HSE06": 0.56, "DD-r²SCAN": 1.27, "r²SCAN": 0.3}, "growth_of_its_distance_from_the_valence_band_meV_per_GPa": {"HSE06": 2, "DD-r²SCAN": 3, "r²SCAN": 1}, "growth_of_its_distance_from_the_conduction_band_meV_per_GPa": {"HSE06": 50, "DD-r²SCAN": 47, "r²SCAN": 49}}, {"transition": "(0/-2)", "notes": ["These charges' lowest forms are different centres, on unlike sites, along unlike axes or with their parts exchanged. So this level and its shifts hold only if the defect can move from one to the other."], "above_the_valence_band_eV": {"HSE06": 7.41, "DD-r²SCAN": 8.77, "r²SCAN": 6.59}, "growth_of_its_distance_from_the_valence_band_meV_per_GPa": {"HSE06": 41, "DD-r²SCAN": 40, "r²SCAN": 41}, "growth_of_its_distance_from_the_conduction_band_meV_per_GPa": {"HSE06": 10, "DD-r²SCAN": 10, "r²SCAN": 9}}], "agreement_of_the_methods": "Each of the defect's volumes and slopes has 3 methods. Of the 18 that aren't close to zero, they agree on every sign, and their range is a median 6% of the largest size. They agree on the order of the charges' volumes.", "series_in_HSE06": {"hydrostatic_pressure": {"volume_change_%": [-1.5, 0.0, 1.5], "pressure_GPa": [3.99, 0.0, -3.74], "band_gap_eV": [8.369, 8.17, 7.973], "charge_+1": {"change_in_formation_energy_meV": [41, 0, -41], "the_same_at_the_conduction_band_meV": [240, 0, -238], "mean_distance_from_Si_to_its_6_nearest_O_Å": [1.803, 1.81, 1.817], "mean_distance_from_Zn_to_its_5_nearest_O_Å": [1.966, 1.977, 1.989]}, "charge_0": {"change_in_formation_energy_meV": [47, 0, -47], "mean_distance_from_Zn_to_its_3_nearest_O_Å": [1.899, 1.908, 1.918], "mean_distance_from_Si_to_its_6_nearest_O_Å": [1.805, 1.812, 1.819]}, "charge_-2": {"change_in_formation_energy_meV": [361, 0, -362], "mean_distance_from_Si_to_its_3_nearest_O_Å": [1.701, 1.706, 1.711], "mean_distance_from_Zn_to_its_5_nearest_O_Å": [2.02, 2.031, 2.043]}, "(+1/0)_between_different_centres_above_the_valence_band_eV": [0.571, 0.565, 0.559], "(0/-2)_between_different_centres_above_the_valence_band_eV": [7.563, 7.406, 7.248]}, "biaxial_strain_on_(0 0 1)": {"strain_%": [-2.0, -1.0, 0.0, 1.0, 2.0], "stress_GPa": [-13.01, -6.29, 0.0, 5.88, 11.37], "volume_change_per_unit_strain": 1.52, "band_gap_eV": [8.594, 8.408, 8.17, 7.843, 7.519], "rise_of_the_valence_top_beyond_its_mean_slope_meV": [222, 88, 0, -2, -6], "charge_+1": {"change_in_formation_energy_meV": [127, 43, 0, 37, 63], "the_same_at_the_conduction_band_meV": [551, 281, 0, -290, -588], "mean_distance_from_Si_to_its_6_nearest_O_Å": [1.795, 1.803, 1.81, 1.818, 1.825], "mean_distance_from_Zn_to_its_5_nearest_O_Å": [1.952, 1.964, 1.977, 1.991, 2.005]}, "charge_0": {"change_in_formation_energy_meV": [102, 52, 0, -52, -103], "mean_distance_from_Zn_to_its_3_nearest_O_Å": [1.888, 1.898, 1.908, 1.919, 1.931], "mean_distance_from_Si_to_its_6_nearest_O_Å": [1.795, 1.803, 1.812, 1.821, 1.83]}, "charge_-2": {"change_in_formation_energy_meV": [738, 423, 0, -609, -1225], "mean_distance_from_Si_to_its_3_nearest_O_Å": [1.689, 1.697, 1.706, 1.714, 1.721], "mean_distance_from_Zn_to_its_5_nearest_O_Å": [2.004, 2.017, 2.031, 2.046, 2.061]}, "(+1/0)_between_different_centres_above_the_valence_band_eV": [0.54, 0.573, 0.565, 0.477, 0.399], "(0/-2)_between_different_centres_above_the_valence_band_eV": [7.724, 7.592, 7.406, 7.127, 6.845]}, "uniaxial_stress_along_[1 0 0]_unless_another_is_named": {"strain_%": [-1.0, 0.0, 1.0], "stress_GPa": [-4.3, 0.0, 4.23], "volume_change_per_unit_strain": 0.53, "band_gap_eV": [8.242, 8.17, 8.053], "rise_of_the_valence_top_beyond_its_mean_slope_meV": [40, 0, 0], "charge_+1": {"direction": ["[1 0 0]", null, "[1 1 0]"], "change_in_formation_energy_meV": [0, 0, -14], "the_same_at_the_conduction_band_meV": [72, 0, -130], "mean_distance_from_Si_to_its_6_nearest_O_Å": [1.807, 1.81, 1.813], "mean_distance_from_Zn_to_its_5_nearest_O_Å": [1.97, 1.977, 1.98]}, "charge_0": {"change_in_formation_energy_meV": [17, 0, -19], "mean_distance_from_Zn_to_its_3_nearest_O_Å": [1.905, 1.908, 1.912], "mean_distance_from_Si_to_its_6_nearest_O_Å": [1.809, 1.812, 1.815]}, "charge_-2": {"direction": ["[1 0 0]", null, "[0 1 0]"], "change_in_formation_energy_meV": [112, 0, -239], "mean_distance_from_Si_to_its_3_nearest_O_Å": [1.703, 1.706, 1.71], "mean_distance_from_Zn_to_its_5_nearest_O_Å": [2.028, 2.031, 2.039]}, "(+1/0)_between_different_centres_above_the_valence_band_eV": [0.582, 0.565, 0.559], "(0/-2)_between_different_centres_above_the_valence_band_eV": [7.453, 7.406, 7.296]}}, "run_times": ["HSE06 relaxation and search for lower states of the perfect supercell, in the DFT code (190 atoms): 35 s on one H200.", "HSE06 relaxation and search for lower states, in the DFT code, 3 runs (190 atoms): 26 to 61 s each on one H100.", "HSE06 relaxations and searches for lower states under strain of the perfect supercell, in the DFT code (190 atoms): 43 s on one H100.", "HSE06 relaxations and searches for lower states under strain of the perfect supercell, in the DFT code, 4 runs (190 atoms): 38 to 74 s each on one H200.", "HSE06 relaxations and searches for lower states under strain, in the DFT code, 3 runs (190 atoms): 154 to 171 s each on one H100.", "DD-r²SCAN relaxation and search for lower states of the perfect supercell, in the DFT code (190 atoms): 36 s on one H200.", "DD-r²SCAN relaxation and search for lower states, in the DFT code, 3 runs (190 atoms): 34 to 64 s each on one H100.", "r²SCAN relaxation and search for lower states of the perfect supercell, in the DFT code (190 atoms): 118 s on 8 vCPUs (AMD EPYC).", "r²SCAN relaxation and search for lower states, in the DFT code, 3 runs (190 atoms): 177 to 694 s each on 8 vCPUs (AMD EPYC 9755)."]}